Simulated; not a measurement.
{"formula": "FrAlH2", "space_group": "Cmcm", "property": "band gap", "method": {"name": "HSE06, without phonons or spin–orbit coupling, but for the values that name the coupling", "program": "dft", "known_error": "In our tests on 150 semiconductors to which it gave 1 to 4 eV, HSE06 missed the measured gap by 0.3 eV on average, and was up to about 1 eV too narrow in ionic ones."}, "notes": ["HSE06's band edges were sought on its k-mesh, at points where the ground state's bands lie at or near their edges, and where its own levels pointed to a narrower gap. So a place that symmetry doesn't fix is usually taken from those bands, and is only rough.", "The change that spin–orbit coupling makes to the gap is from HSE06 made self-consistent with it.", "Coordinates of k are in the reciprocal axes of the conventional cell.", "The remaining notes are on the crystal's structure and ground state.", "Nearly all the compounds of Fr from which the hull is built are copies of like elements' compounds, so a missing competing phase is likelier than usual."], "structure": {"cell": {"a": 6.24, "b": 13.089, "c": 4.896}, "sites": [["Fr", "4c", 0, 0.1481, 0.25], ["Al", "4c", 0, 0.4538, 0.25], ["H", "8g", 0.2042, 0.3709, 0.25]], "relaxed_in": "r²SCAN", "starting_structure": "a guess, made by putting other elements into another crystal's structure, with its cell estimated from like compounds, by learned potentials and a fit to DFT's volumes"}, "values": {"band_gap_eV": 1.33, "gap_type": "indirect", "valence_top_at": "Γ", "conduction_bottom_at": "near k = (0, 0.78, 0)", "least_direct_gap_eV": 1.4, "least_direct_gap_at": "near k = (0, 0.67, 0)", "band_gap_with_spin_orbit_eV": 1.33, "least_direct_gap_with_spin_orbit_eV": 1.4}, "ground_state": {"method": "r²SCAN", "program": "dft", "energy_above_hull_meV_per_atom": 9, "band_gap_eV": 1.06, "band_gap_with_spin_orbit_eV": 1.06, "magnetic_order": "none"}, "run_times": {"this_property": ["HSE06 single point with band energies, 3 runs (8 atoms): from 11 s (24 k-points, bands at 2 k-points) to 13 s (90 k-points, bands at 1 k-point) on 16 vCPUs (Intel Xeon), summing to 36 s.", "HSE06+SOC single point with band energies (8 atoms, 24 k-points, bands at 2 k-points): 5.0 min on 32 vCPUs (AMD EPYC).", "Together these used 2.9 vCPU-hours."]}}